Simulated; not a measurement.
{"material": "Im-3m Mo(110) on P-4m2 InGaSb₂(100) [zincblende (110)]", "family": "metals on semiconductors and insulators", "design": {"substrate": "InGaSb2", "film": "Mo", "fit": 1}, "method": "One abrupt interface between two stoichiometric slabs in vacuum, at 0 K, with the film strained to the substrate. Indices are on the axes of each space group's standard setting. Each crystal was relaxed beforehand in r²SCAN+rVV10 in VASP. The learned potential PET-MAD ranked its faces and endings, and with D3 chose the arrangement, and but for magnetic metals and some other magnets set the film's thinning and inner displacements and each slab's far face, which DFT holds as they are. r²SCAN+rVV10 in our DFT code (PAW, 480 eV, dipole correction) relaxed up to 6 Å on each side of the interface, and the same atoms of each slab alone, for up to three pairs of endings. The values are those of the pair with the highest work of separation less the cost of its two cuts, which is the potential's less what the bare slabs gain in DFT. Band edges are those of the unstrained bulk crystals in HSE06, plus any spin–orbit shift from r²SCAN in VASP, lined up by the atoms' potentials in each slab's middle, and followed to the interface along any field there.", "check_against_measurements": {"summary": "The barriers were compared with published measurements on 249 pairs, whatever face was measured and with a pair's two barriers related by its measured gap, and were 0.45 eV off for electrons and 0.53 for holes (root mean square), with the largest misses on wide gaps. Their differences between two substrates under one metal beat predicting none, though for electrons only narrowly without the gaps of over 5 eV, but those between two metals on one substrate didn't: they were 0.44 eV off against 0.38, though 70% of those measured at 0.2 eV or more had the right sign. The works were compared with those of 62 pairs, mostly from liquid drops on ceramics or glass and then raised by 28% (the median by which the solid metals' calculated surface energies exceed their liquids' measured surface tensions), and were 0.76 J/m² too high on average, most of all on nitrides, SiC and diamond, and their differences were worse than predicting none (1.04 against 0.54 J/m²). The dipole is unchecked. Where two metals' barriers were calculated to differ by 0.65 eV or more, the measured difference was typically a third of that, so a ranking of metals is the calculation's, and may not hold in real contacts. The 25 electron barriers that were calculated at 0.6 eV or less, with 1.5 eV or more for holes, were 0.5 eV too low on average. About a fifth of the library was added after this comparison: most of its magnets, ordered alloys and semimetals, every crystal of over 24 atoms, and those with Pr, Nd or a noble gas. Eleven electron barriers with those metals, seven of them Cr's, were then 0.77 eV off, or 0.43 without Cr on BN, which was 2.2 eV too low. Three more were stopped unfinished.", "properties": {"electron barrier": {"bar": "missed, with an error in a change of substrate of 0.63 eV, against a bar of 0.40 and 1.31 for predicting no change", "least_change_taken_as_resolved": "0.65 eV"}, "hole barrier": {"bar": "missed, with an error in a change of substrate of 0.80 eV, against a bar of 0.40 and 1.71 for predicting no change", "least_change_taken_as_resolved": "0.8 eV"}}, "failed": {"a barrier's change between two metals on one substrate": "an error of 0.44 eV, against a bar of 0.40 and 0.38 for predicting no change", "work of separation": "an error in a change of 1.04 J/m², against a bar of 0.45 and 0.54 for predicting no change"}}, "warnings": ["Under this face, InGaSb₂'s ordered cell has planes with unlike shares of In and Ga, where a random alloy's are alike. So its bare levels and the values belong to this ordering and ending, and needn't be the alloy's.", "InGaSb₂ is a small ordered cell, which stands for a crystal whose mixed atoms are usually disordered. Its gap and band edges may differ from a random one's by a few tenths of an eV.", "Nothing tests how far the two crystals would react in time, or whether this interface could be grown. Other faces, endings or oxygen contents can give very different values."], "caution": "Some of these results are doubtful; see the notes after them.", "substrate": {"formula": "InGaSb2", "space_group": "P-4m2", "lattice_lengths_A": [4.445, 4.445, 6.388], "face": "(100)", "cells_in_the_ending": 1, "outer_planes_before_relaxing": "GaSb, InSb at 2.2 Å", "on_the_relaxed_bare_face": "each element's outermost atom lies at a depth of 0.0 Å for Sb, 0.9 Å for Ga and 2.4 Å for In", "hse06_gap_eV": 0.11, "r2scan_rvv10_gap_without_spin_orbit_coupling_eV": 0.06, "spin_orbit_coupling_included": true, "bare_ionisation_energy_eV": 4.59, "bare_electron_affinity_eV": 4.47}, "film": {"formula": "Mo", "space_group": "Im-3m", "lattice_lengths_A": [3.149, 3.149, 3.149], "face": "(110)", "cells_in_the_ending": 1, "outer_planes_before_relaxing": "Mo, Mo at 2.2 Å", "note": "The lattice lengths are the unstrained crystal's, and the bare levels the strained film's.", "bare_work_function_eV": 4.72}, "fit": "4 cells of Mo(110) on 1 of InGaSb₂(100), with [1-10] along [010], in 28.4 Å² and 44 atoms; the film is strained by +1.4% and −0.2% in the plane and −0.4% along its normal", "values": {"electron_barrier_eV": -0.23, "hole_barrier_eV": 0.34, "work_of_separation_J_per_m2": 2.41, "shortest_distance_across_A": 2.55, "interface_dipole_eV": 0.47}, "standard_errors": {"electron_barrier_eV": 0.23, "hole_barrier_eV": 0.23, "interface_dipole_eV": 0.23}, "definitions": {"electron_barrier_eV": "The substrate's conduction edge less the Fermi level.", "hole_barrier_eV": "The Fermi level less the substrate's valence edge.", "work_of_separation_J_per_m2": "The energy to part the interface into two relaxed slabs, with the film still strained.", "shortest_distance_across_A": "The shortest distance between an atom of the substrate and one of the film.", "interface_dipole_eV": "How far joining raises the film's levels against the substrate's, from where a common vacuum level puts them.", "standard_errors": "Rough allowances for tied endings, a field in a slab, charge in r²SCAN's bands or a semimetal's gap on the k-mesh. They aren't statistical, and leave out the method's own error."}, "search": ["the learned potential PET-MAD, with D3's dispersion, relaxed 32 placings of 2 pairs of endings, and has a work of separation of 2.51 J/m² for this one", "InGaSb₂ ends, before relaxing and in one cell of its face, in GaSb, InSb at 2.2 Å", "InGaSb₂'s indices are on its ordered cell's axes, and its (100) is the (110) face of its parent zincblende"], "other_endings": ["in the same DFT with InGaSb₂ ending in InSb, GaSb at 2.2 Å, which ranks 0.10 J/m² behind: electron barrier −0.26 eV, hole barrier 0.37 eV, dipole +0.65 eV and work of separation 2.31 J/m², with a bare ionisation energy of 4.44 eV for InGaSb₂ and Mo–Sb nearest across (its joined cell's furthest atom, of In, moved 0.24 Å; less sure, for charge in r²SCAN's own bands and a negative barrier)"], "bonding": "shortest distance across 2.55 Å (Mo–Ga, the film's atom first); contacts within 1.17 times their covalent radii and 0.7 Å of both atoms' shortest: Mo–Ga 14.1 per nm² at 2.55–3.00 Å, Mo–Sb 14.1 per nm² at 2.71–3.09 Å", "structure": {"cell_A": [[4.445, 0.0, 0.0], [0.0, 6.388, 0.0], [0.0, 0.0, 48.0]], "symbols": "In Sb Ga Sb In Sb Ga Sb In Sb Ga Sb In Sb Ga Sb In Sb Ga Sb Mo Mo Mo Mo Mo Mo Mo Mo Mo Mo Mo Mo Mo Mo Mo Mo Mo Mo Mo Mo Mo Mo Mo Mo", "substrate_atoms": 20, "positions_from_the_learned_potential_A": [[4.44, 5.94, 8.05], [2.22, 4.46, 7.3], [2.23, 3.25, 9.68], [0.0, 1.75, 9.74], [0.0, 0.0, 11.96], [2.22, 4.68, 11.96], [2.22, 3.19, 14.18], [0.0, 1.71, 14.18], [0.0, 0.0, 16.4], [2.22, 4.68, 16.4], [2.22, 3.19, 18.62], [0.0, 1.71, 18.62], [0.0, 0.0, 20.85], [2.22, 4.68, 20.85], [2.22, 3.19, 23.05], [4.44, 1.72, 23.06], [4.44, 6.36, 25.22], [2.22, 4.66, 25.29], [2.2, 3.59, 27.72], [4.43, 1.56, 27.59], [4.42, 4.99, 40.7], [4.42, 3.39, 38.59], [4.42, 4.99, 36.37], [4.42, 3.39, 34.16], [4.42, 4.97, 32.0], [4.42, 3.44, 29.7], [2.2, 0.2, 40.7], [2.2, 4.98, 38.59], [2.2, 0.2, 36.37], [2.2, 4.98, 34.18], [2.2, 0.21, 31.98], [2.2, 5.0, 29.86], [4.42, 1.79, 40.7], [4.42, 0.19, 38.59], [4.42, 1.79, 36.37], [4.42, 0.19, 34.18], [4.43, 1.79, 31.91], [4.42, 0.14, 29.86], [2.2, 3.39, 40.7], [2.2, 1.79, 38.59], [2.2, 3.39, 36.37], [2.2, 1.79, 34.16], [2.2, 3.38, 31.91], [2.21, 1.73, 29.67]], "relaxed_positions_A": [[4.44, 5.94, 8.05], [2.22, 4.46, 7.3], [2.23, 3.25, 9.68], [0.0, 1.75, 9.74], [0.0, 0.0, 11.96], [2.22, 4.68, 11.96], [2.22, 3.19, 14.18], [0.0, 1.71, 14.18], [0.0, 0.0, 16.4], [2.22, 4.68, 16.4], [2.22, 3.19, 18.62], [0.0, 1.71, 18.62], [0.0, 0.0, 20.85], [2.22, 4.68, 20.85], [2.22, 3.19, 23.06], [4.44, 1.71, 23.08], [4.44, 6.34, 25.27], [2.22, 4.64, 25.3], [2.21, 3.57, 27.73], [4.43, 1.63, 27.6], [4.43, 4.99, 40.73], [4.43, 3.39, 38.62], [4.43, 4.99, 36.4], [4.43, 3.42, 34.17], [4.43, 4.96, 32.02], [4.43, 3.5, 29.73], [2.21, 0.2, 40.73], [2.21, 4.99, 38.62], [2.21, 0.2, 36.4], [2.21, 4.94, 34.2], [2.21, 0.22, 32.0], [2.21, 4.97, 29.86], [4.43, 1.79, 40.73], [4.43, 0.19, 38.62], [4.43, 1.79, 36.4], [4.43, 0.24, 34.19], [4.43, 1.79, 31.95], [4.43, 0.15, 29.87], [2.21, 3.39, 40.73], [2.21, 1.79, 38.62], [2.21, 3.39, 36.4], [2.21, 1.75, 34.17], [2.21, 3.38, 31.93], [2.21, 1.68, 29.74]], "largest_force_eV_per_A": 0.046}, "notes_on_the_results": {"known_limit": "Against measurements of liquid metals on crystals with a gap, this method's works of separation did worse than predicting no change. They are those of ideal, clean faces, and can be many times the measured ones, above all on diamond, SiC and nitrides. ", "warnings": ["r²SCAN inverts InGaSb₂'s bands, at least with spin–orbit coupling, so its shifts are those of its p and s levels at Γ, which were told apart once beforehand. Its edges are less sure for that.", "The Fermi level has reached r²SCAN's own conduction band, whose carriers hold it back, so the barriers are less sure. The edges are read just behind the relaxed atoms.", "A negative barrier's size isn't reliable, since the edges were corrected after the charge had settled, and the k-mesh misses the band's extremum. It means that there is little or no barrier, and that the other is about the gap."]}, "run_times": ["structure search with the learned potential PET-MAD and D3 (44 atoms): 130 s on 16 vCPUs (AMD EPYC).", "r²SCAN+rVV10 potentials and edges of a bulk crystal in our DFT code (4 atoms): 4 s on 16 vCPUs (AMD EPYC).", "HSE06 band edges of a bulk crystal in our DFT code (4 atoms): 6 s on 16 vCPUs (AMD EPYC).", "r²SCAN+rVV10 relaxation of a slab in our DFT code, 5 runs (20 to 44 atoms): 37 to 165 s each on 16 vCPUs (AMD EPYC, Intel Xeon).", "r²SCAN+rVV10 single point of a slab in our DFT code, 5 runs (20 to 44 atoms): 29 to 241 s each on 16 vCPUs (AMD EPYC, Intel Xeon)."]}